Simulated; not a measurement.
{"series": "Ni at the Σ3 (111)[1-10] symmetric tilt boundary of bcc metals", "what_changes": "the host", "about": "These values are gathered from the members' own records, and the series may have further members that aren't given here. A pair of members is compared in the methods that have both. The methods disagree on it if two put it in opposite orders, each by more than any stated margin, and it's otherwise too close to tell if one is within that margin. Signs are counted likewise. A percentage is null where the mean size is within the margin. Agreement between methods doesn't show that they're right.", "quantities": [{"quantity": "segregation energy, in eV: the guest's lowest form at the boundary less its lowest in the bulk, so negative where it's bound", "methods_and_checks": ["r²SCAN relaxations, from a learned potential's search, with the other methods as single points on those structures, scaled to their own lattices. They're at 0 K, with one guest in a small periodic cell. In our tests on 14 cases in metals, twice the area moved the lowest segregation energy by 0.04 eV on average (6% of the mean size, and at most 0.20 eV), and the change in the work of separation by 0.05 eV on average (5% of the mean size, and at most 0.39 eV). Harder searches on other potentials found a form over 0.05 eV lower, in the bulk or at the boundary, in none of 40 random cases, and on the faces in 1 of 40. This sort missed its lab check, of segregation energies in metals. Differences between guests' enthalpies in one metal were off by 0.43 eV, or 139% of their measured size. The median of three of our higher-energy boundaries stood for a polycrystal. Ours is the lowest site's energy at 0 K, while a measurement is made hot, and averages over many sites."], "members": [{"member": "Mo", "r²SCAN": -1.59, "PBEsol": -1.49, "RPBE": -1.35}, {"member": "W", "r²SCAN": -2.06, "PBEsol": -1.86, "RPBE": -1.7}], "agreement": {"margin": 0.05, "all methods": {"on_each_member's_sign": {"agree": 2, "disagree": 0}, "on_each_pair's_order": {"agree": 1, "disagree": 0}}, "PBEsol against r²SCAN": {"on_each_member's_sign": {"agree": 2, "disagree": 0}, "on_each_pair's_order": {"agree": 1, "disagree": 0}, "mean_difference": 0.15, "mean_absolute_difference_as_percent_of_the_mean_size": 8.2, "mean_absolute_difference_in_changes_between_members_as_percent_of_their_mean_size": 21.3}, "RPBE against r²SCAN": {"on_each_member's_sign": {"agree": 2, "disagree": 0}, "on_each_pair's_order": {"agree": 1, "disagree": 0}, "mean_difference": 0.3, "mean_absolute_difference_as_percent_of_the_mean_size": 16.4, "mean_absolute_difference_in_changes_between_members_as_percent_of_their_mean_size": 25.5}}}, {"quantity": "change in the ideal work of separation, in eV for each guest, when the boundary is parted into two free faces, with the guest in its lowest form on or just under either face", "methods_and_checks": ["r²SCAN relaxations, from a learned potential's search, with the other methods as single points on those structures, scaled to their own lattices. They're at 0 K, with one guest in a small periodic cell. In our tests on 14 cases in metals, twice the area moved the lowest segregation energy by 0.04 eV on average (6% of the mean size, and at most 0.20 eV), and the change in the work of separation by 0.05 eV on average (5% of the mean size, and at most 0.39 eV). Harder searches on other potentials found a form over 0.05 eV lower, in the bulk or at the boundary, in none of 40 random cases, and on the faces in 1 of 40. This sort passed its lab check, of the sign of a guest's effect on cohesion in metals. Most of those measurements are loose, and the size of the change is unchecked."], "members": [{"member": "Mo", "r²SCAN": 0.36, "PBEsol": 0.32, "RPBE": 0.17}, {"member": "W", "r²SCAN": 0.22, "PBEsol": 0.15, "RPBE": -0.02}], "agreement": {"margin": 0.05, "all methods": {"on_each_member's_sign": {"agree": 1, "disagree": 0, "too_close_to_tell": 1}, "on_each_pair's_order": {"agree": 1, "disagree": 0}}, "PBEsol against r²SCAN": {"on_each_member's_sign": {"agree": 2, "disagree": 0}, "on_each_pair's_order": {"agree": 1, "disagree": 0}, "mean_difference": -0.055, "mean_absolute_difference_as_percent_of_the_mean_size": 19.0, "mean_absolute_difference_in_changes_between_members_as_percent_of_their_mean_size": 21.4}, "RPBE against r²SCAN": {"on_each_member's_sign": {"agree": 1, "disagree": 0, "too_close_to_tell": 1}, "on_each_pair's_order": {"agree": 1, "disagree": 0}, "mean_difference": -0.215, "mean_absolute_difference_as_percent_of_the_mean_size": 74.1, "mean_absolute_difference_in_changes_between_members_as_percent_of_their_mean_size": 35.7}}}]}